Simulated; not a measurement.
{"property": "how strain changes a point defect's energies", "host": "α-Al2O3", "formula": "Al2O3", "defect": "Ca on a site of Al paired with Mg on a site of Al", "symbol": "Ca_Al–Mg_Al", "method": "Plane-wave PAW DFT, in a supercell of 190 sites with one k-point away from Γ, Gaussian smearing of 0.01 eV and no symmetry, at 0 K and without vibrations, dispersion or spin–orbit coupling. Each charge starts from its own lowest site, structure and spin, which a search of many sites, rebonded shapes and random moves had found in r²SCAN and HSE06, without strain and with an older build. HSE06 relaxed the atoms to 0.005 eV/Å without strain, and to 0.01 at each strain of the series. DD-r²SCAN and r²SCAN each moved the atoms again, without strain. Each method has its own lattice and elastic constants, and its cutoff's middle is 510 eV in HSE06, 570 eV in DD-r²SCAN and 570 eV in r²SCAN. DD-r²SCAN is a dielectric-dependent global hybrid on r²SCAN, whose 32.2% of exact exchange is the inverse of r²SCAN's optical permittivity. G₀W₀ gives only the slope of the host's gap, on r²SCAN's orbitals and lattice and among 4×4×4 k-points. Each relaxed cell was searched for lower electronic states, with an open shell's net spin held. A strained one starts from the unstrained structure and magnetic order, so another form may come lower under strain. Dipoles come from the stress less the perfect supercell's, averaged over the defect's own symmetry. Charged formation energies have Kumagai and Oba's correction, with r²SCAN's static permittivity and its slope in the strain. Their dipoles take the band edge's own slope, in place of the program's estimated offset.", "known_error": "Against measurements, and as a share of their mean size, HSE06 missed the volumes of 12 dopants in Si, Ge, GaAs and diamond by 20% on average, the pressure shifts of 16 levels in Si, Ge, GaAs and InP by 19%, and the traceless dipoles of 6 defects in Si and diamond by 26%, with every clear sign right. Most of those levels' shifts are largely the band's own. No other host was checked, and so no oxide or nitride.", "definitions": "Strain and stress are positive in tension. The conventional cell's a lies along x and its b in the plane of x and y, and tensors are listed as xx, yy, zz, yz, xz and xy. The elastic dipole is minus the formation energy's slope in the strain, with the atoms' chemical potentials fixed. The relaxation volume is that energy's slope in the pressure, where 1 Å³ is 6.24 meV/GPa. It's the crystal's change of volume at a fixed number of sites. An atom's listed neighbours are only its nearest, and may leave out bonds that are over about a tenth longer. A charged defect's values depend on where its electrons go, and have the Fermi level tied to the valence band's top unless they name the conduction band. Where a strain splits either edge, dipoles and slopes take its mean, while the series takes the highest valence state and the lowest conduction one. Under biaxial strain the crystal is a film on the named plane with a free face, and under uniaxial stress a bar along the named direction with free sides, both by linear elasticity. Slopes are for the printed orientation under each equivalent plane or direction. The series takes at each sign the one that lowers the energy most, as if the defect could turn. Each charge is oriented and turned by itself, so the difference of two charges' printed slopes needn't be a level's. The values hold only for the printed form and its copies under the host's symmetry. Any form on an unlike site or along an unlike bond wasn't strained, though it can lie close in energy and have slopes of the other sign.", "notes": ["At the charge -2: In the search this pair lay above its separated parts at every Fermi level, so it isn't bound, and would last only while they can't move.", "By the search it can also take the charge +1 and +2, at which it wasn't strained.", "All the methods share a supercell and k-point that needn't have the host's symmetry. Where an unpaired electron has nearly equal orbitals to choose from, that can pick one or turn the dipole."], "host_crystal": {"space_group": "R-3c", "a_b_c_Å": {"HSE06": [4.753, 4.753, 12.98], "DD-r²SCAN": [4.719, 4.719, 12.89], "r²SCAN": [4.759, 4.759, 12.996]}, "volume_per_atom_Å3": {"HSE06": 8.46, "DD-r²SCAN": 8.29, "r²SCAN": 8.5}, "bulk_modulus_GPa": {"HSE06": 258, "DD-r²SCAN": 277, "r²SCAN": 255}, "elastic_constants_in_HSE06_GPa": {"C11": 500, "C12": 166, "C13": 121, "C14": 21, "C24": -21, "C33": 503, "C44": 150, "C56": 21, "C66": 167}, "band_gap_eV": {"HSE06": 8.17, "DD-r²SCAN": 10.51, "r²SCAN": 7.15}, "gap_under_pressure_meV_per_GPa": {"HSE06": 51.3, "DD-r²SCAN": 50.2, "r²SCAN": 49.6, "G₀W₀": 56.8}, "dipole_to_add_per_unit_charge_for_the_conduction_band_in_HSE06_eV": [17.6, 17.6, 5.3, 0.0, 0.0, 0.0]}, "states": [{"charge": 0, "net_spin_μB": 0, "structure_in_HSE06": {"point_group_within_0.1_Å": "1", "in_words": "One Ca has 6 O at 2.08 to 2.42 Å and 4 Al at 2.82 to 3.00 Å, and lies 0.41 Å from a site of Al, which in the perfect crystal has 6 neighbours at a mean 1.91 Å. One Mg has 6 O at 1.88 to 2.19 Å, and lies 0.30 Å from a site of Al, which in the perfect crystal has 6 neighbours at a mean 1.91 Å. The host's other largest moves are O by 0.71 Å and O by 0.45 Å.", "nearest_atoms_Å": ["Ca -0.07 -1.30 -1.04", "Mg 0.07 1.30 1.04", "O 0.79 2.93 1.64", "O 0.99 -0.25 1.57", "O -1.79 1.16 1.68", "O -0.98 0.68 -0.58", "O 1.93 -1.61 -0.53", "O -1.06 -3.07 -0.54", "O -0.94 2.14 -0.62", "O 1.46 1.24 -0.65", "O -1.53 -1.48 -2.80", "O 0.75 -0.14 -2.85", "O 0.77 -2.76 -2.78", "Al 0.07 1.31 -2.11", "Al -2.36 -2.85 -1.91", "Al 0.00 -1.48 -3.98", "Al 2.37 -2.84 -1.90"]}, "Bader_charges_and_volumes_in_HSE06": "Ca +1.56 e and 10.0 Å³; Mg +1.74 e and 4.3 Å³; the perfect host's Al +2.59 e and 3.1 Å³; the perfect host's O -1.72 e and 12.0 Å³", "elastic_dipole_eV": {"HSE06": [35.4, 25.8, 26.9, 2.2, 2.0, 2.0], "DD-r²SCAN": [36.9, 27.0, 27.4, 2.1, 2.1, 1.9], "r²SCAN": [35.0, 25.2, 26.0, 2.1, 2.0, 1.9]}, "relaxation_volume_Å3": {"HSE06": 18.2, "DD-r²SCAN": 17.6, "r²SCAN": 18.0}, "slopes_of_the_formation_energy": {"meV_per_%_of_biaxial_strain": {"(0 0 1)": {"HSE06": -482, "DD-r²SCAN": -507, "r²SCAN": -479}}, "meV_per_%_of_strain_under_uniaxial_stress": {"[1 0 0]": {"HSE06": -228, "DD-r²SCAN": -240, "r²SCAN": -228}, "[0 1 0]": {"HSE06": -120, "DD-r²SCAN": -130, "r²SCAN": -122}, "[1 1 0]": {"HSE06": -160, "DD-r²SCAN": -167, "r²SCAN": -157}}}}, {"charge": -1, "net_spin_μB": 1, "structure_in_HSE06": {"point_group_within_0.04_Å": "1", "in_words": "One Ca has 3 O at 2.07 to 2.12 Å, 3 O at 2.28 to 2.33 Å and 4 Al at 2.84 to 2.93 Å, and lies 0.32 Å from a site of Al, which in the perfect crystal has 6 neighbours at a mean 1.91 Å. One Mg has 6 O at 1.90 to 2.21 Å, and lies 0.17 Å from a site of Al, which in the perfect crystal has 6 neighbours at a mean 1.91 Å. The host's other largest moves are O by 0.50 Å and O by 0.31 Å. The largest moments, in μB, are 0.46 on O and 0.40 on O.", "nearest_atoms_Å": ["Ca -0.03 -1.34 -1.01", "Mg 0.03 1.34 1.01", "O 0.78 2.93 1.73", "O 1.00 -0.18 1.67", "O -1.78 1.21 1.76", "O -0.96 0.49 -0.49", "O -1.07 -3.04 -0.44", "O 1.95 -1.57 -0.44", "O 1.49 1.29 -0.55", "O -0.77 2.64 -0.59", "O 0.73 -0.07 -2.75", "O -1.54 -1.45 -2.72", "O 0.79 -2.72 -2.71", "Al 0.03 1.37 -1.87", "Al 0.00 -1.42 -3.89", "Al -2.38 -2.81 -1.82", "Al 2.38 -2.79 -1.81"]}, "Bader_charges_and_volumes_in_HSE06": "Ca +1.54 e and 9.7 Å³; Mg +1.74 e and 4.3 Å³", "elastic_dipole_eV": {"HSE06": [35.1, 28.4, 17.2, -1.0, 0.7, -0.5], "DD-r²SCAN": [37.0, 30.0, 17.7, -1.3, 0.4, -0.6], "r²SCAN": [34.4, 28.5, 16.0, -1.1, 0.6, -0.5]}, "relaxation_volume_Å3": {"HSE06": 16.5, "DD-r²SCAN": 16.1, "r²SCAN": 16.3}, "relaxation_volume_with_the_Fermi_level_at_the_conduction_band_Å3": {"HSE06": 8.3, "DD-r²SCAN": 8.1, "r²SCAN": 8.3}, "slopes_of_the_formation_energy": {"meV_per_%_of_biaxial_strain": {"(0 0 1)": {"HSE06": -552, "DD-r²SCAN": -585, "r²SCAN": -554}}, "meV_per_%_of_strain_under_uniaxial_stress": {"[1 0 0]": {"HSE06": -239, "DD-r²SCAN": -254, "r²SCAN": -236}, "[0 1 0]": {"HSE06": -178, "DD-r²SCAN": -190, "r²SCAN": -181}, "[1 1 0]": {"HSE06": -164, "DD-r²SCAN": -175, "r²SCAN": -169}}}}, {"charge": -2, "net_spin_μB": 0, "structure_in_HSE06": {"point_group_within_0.1_Å": "1", "in_words": "One Mg has 6 O at 1.94 to 2.14 Å and 3 Al at 2.68 to 2.79 Å, and lies on a site of Al, which in the perfect crystal has 6 neighbours at a mean 1.91 Å. One Ca has 3 O at 2.05 to 2.08 Å, 3 O at 2.28 to 2.30 Å and 4 Al at 2.84 to 2.88 Å, and lies 0.27 Å from a site of Al, which in the perfect crystal has 6 neighbours at a mean 1.91 Å. The host's other largest moves are O by 0.35 Å, O by 0.33 Å and O by 0.32 Å.", "nearest_atoms_Å": ["Mg 1.19 -0.70 0.97", "Ca -1.19 0.70 -0.97", "O 2.94 -0.80 1.79", "O 0.18 -2.15 1.83", "O -0.16 -0.98 -0.44", "O 0.39 0.94 1.75", "O -0.34 2.49 -0.36", "O -3.17 0.59 -0.36", "O 1.90 0.66 -0.47", "O 2.04 -2.00 -0.50", "O 0.33 0.66 -2.67", "O -1.94 2.07 -2.66", "O -2.02 -0.60 -2.67", "Al 1.19 -0.69 -1.70", "Al 3.56 -2.03 0.43", "Al -1.18 -2.10 0.45", "Al -1.20 0.71 -3.82", "Al -3.60 -0.66 -1.74", "Al -1.20 3.47 -1.74"]}, "Bader_charges_and_volumes_in_HSE06": "Mg +1.74 e and 4.2 Å³; Ca +1.52 e and 9.5 Å³", "elastic_dipole_eV": {"HSE06": [37.0, 38.7, 11.4, 0.6, -1.0, 0.5], "DD-r²SCAN": [39.0, 40.8, 11.9, 0.7, -1.0, 0.5], "r²SCAN": [36.5, 38.1, 10.4, 0.6, -1.0, 0.5]}, "relaxation_volume_Å3": {"HSE06": 17.7, "DD-r²SCAN": 17.4, "r²SCAN": 17.4}, "relaxation_volume_with_the_Fermi_level_at_the_conduction_band_Å3": {"HSE06": 1.2, "DD-r²SCAN": 1.3, "r²SCAN": 1.5}, "slopes_of_the_formation_energy": {"meV_per_%_of_biaxial_strain": {"(0 0 1)": {"HSE06": -701, "DD-r²SCAN": -740, "r²SCAN": -698}}, "meV_per_%_of_strain_under_uniaxial_stress": {"[1 0 0]": {"HSE06": -234, "DD-r²SCAN": -249, "r²SCAN": -234}, "[0 1 0]": {"HSE06": -245, "DD-r²SCAN": -260, "r²SCAN": -245}, "[1 1 0]": {"HSE06": -259, "DD-r²SCAN": -275, "r²SCAN": -259}}}}], "levels": [{"transition": "(0/-1)", "above_the_valence_band_eV": {"HSE06": 1.27, "DD-r²SCAN": 2.14, "r²SCAN": 0.15}, "growth_of_its_distance_from_the_valence_band_meV_per_GPa": {"HSE06": -10, "DD-r²SCAN": -9, "r²SCAN": -10}, "growth_of_its_distance_from_the_conduction_band_meV_per_GPa": {"HSE06": 62, "DD-r²SCAN": 59, "r²SCAN": 60}}, {"transition": "(-1/-2)", "above_the_valence_band_eV": {"HSE06": 1.8, "DD-r²SCAN": 2.78, "r²SCAN": 1.17}, "growth_of_its_distance_from_the_valence_band_meV_per_GPa": {"HSE06": 7, "DD-r²SCAN": 8, "r²SCAN": 7}, "growth_of_its_distance_from_the_conduction_band_meV_per_GPa": {"HSE06": 44, "DD-r²SCAN": 43, "r²SCAN": 43}}], "agreement_of_the_methods": "Each of the defect's volumes and slopes has 3 methods. Of the 21 that aren't close to zero, they agree on every sign, and their range is a median 6% of the largest size. They agree on the order of the charges' volumes.", "series_in_HSE06": {"hydrostatic_pressure": {"volume_change_%": [-1.5, 0.0, 1.5], "pressure_GPa": [3.99, 0.0, -3.74], "band_gap_eV": [8.369, 8.17, 7.973], "charge_0": {"change_in_formation_energy_meV": [438, 0, -440], "mean_distance_from_Ca_to_its_5_nearest_O_Å": [2.185, 2.195, 2.205], "mean_distance_from_Mg_to_its_4_nearest_O_Å": [1.928, 1.941, 1.953]}, "charge_-1": {"change_in_formation_energy_meV": [400, 0, -397], "mean_distance_from_Ca_to_its_5_nearest_O_Å": [2.157, 2.167, 2.177], "mean_distance_from_Mg_to_its_4_nearest_O_Å": [1.933, 1.944, 1.954]}, "charge_-2": {"change_in_formation_energy_meV": [427, 0, -422], "mean_distance_from_Mg_to_its_6_nearest_O_Å": [2.004, 2.016, 2.028], "mean_distance_from_Ca_to_its_4_nearest_O_Å": [2.109, 2.12, 2.13]}, "(0/-1)_above_the_valence_band_eV": [1.229, 1.267, 1.31], "(-1/-2)_above_the_valence_band_eV": [1.823, 1.796, 1.77]}, "biaxial_strain_on_(0 0 1)": {"strain_%": [-2.0, -1.0, 0.0, 1.0, 2.0], "stress_GPa": [-13.01, -6.29, 0.0, 5.88, 11.37], "volume_change_per_unit_strain": 1.52, "band_gap_eV": [8.594, 8.408, 8.17, 7.843, 7.519], "rise_of_the_valence_top_beyond_its_mean_slope_meV": [222, 88, 0, -2, -6], "charge_0": {"change_in_formation_energy_meV": [941, 477, 0, -488, -985], "mean_distance_from_Ca_to_its_5_nearest_O_Å": [2.165, 2.18, 2.195, 2.21, 2.226], "mean_distance_from_Mg_to_its_4_nearest_O_Å": [1.907, 1.924, 1.941, 1.958, 1.976]}, "charge_-1": {"change_in_formation_energy_meV": [880, 464, 0, -551, -1098], "mean_distance_from_Ca_to_its_5_nearest_O_Å": [2.136, 2.151, 2.167, 2.182, 2.199], "mean_distance_from_Mg_to_its_4_nearest_O_Å": [1.917, 1.93, 1.944, 1.958, 1.972]}, "charge_-2": {"change_in_formation_energy_meV": [961, 527, 0, -696, -1381], "mean_distance_from_Mg_to_its_6_nearest_O_Å": [1.989, 2.003, 2.016, 2.03, 2.044], "mean_distance_from_Ca_to_its_4_nearest_O_Å": [2.091, 2.105, 2.12, 2.134, 2.149]}, "(0/-1)_above_the_valence_band_eV": [1.206, 1.255, 1.267, 1.204, 1.154], "(-1/-2)_above_the_valence_band_eV": [1.878, 1.859, 1.796, 1.651, 1.513]}, "uniaxial_stress_along_[1 0 0]_unless_another_is_named": {"strain_%": [-1.0, 0.0, 1.0], "stress_GPa": [-4.3, 0.0, 4.23], "volume_change_per_unit_strain": 0.53, "band_gap_eV": [8.242, 8.17, 8.053], "rise_of_the_valence_top_beyond_its_mean_slope_meV": [40, 0, 0], "charge_0": {"direction": ["[0 1 0]", null, "[1 0 0]"], "change_in_formation_energy_meV": [118, 0, -230], "mean_distance_from_Ca_to_its_5_nearest_O_Å": [2.189, 2.195, 2.202], "mean_distance_from_Mg_to_its_4_nearest_O_Å": [1.934, 1.941, 1.945]}, "charge_-1": {"direction": ["[1 1 0]", null, "[1 0 0]"], "change_in_formation_energy_meV": [120, 0, -240], "mean_distance_from_Ca_to_its_5_nearest_O_Å": [2.163, 2.167, 2.175], "mean_distance_from_Mg_to_its_4_nearest_O_Å": [1.939, 1.944, 1.948]}, "charge_-2": {"direction": ["[1 0 0]", null, "[1 1 0]"], "change_in_formation_energy_meV": [151, 0, -260], "mean_distance_from_Mg_to_its_6_nearest_O_Å": [2.013, 2.016, 2.023], "mean_distance_from_Ca_to_its_4_nearest_O_Å": [2.113, 2.12, 2.125]}, "(0/-1)_above_the_valence_band_eV": [1.269, 1.267, 1.256], "(-1/-2)_above_the_valence_band_eV": [1.827, 1.796, 1.776]}}, "run_times": ["HSE06 relaxation and search for lower states of the perfect supercell, in the DFT code (190 atoms): 35 s on one H200.", "HSE06 relaxation and search for lower states, in the DFT code, 3 runs (190 atoms): 29 to 31 s each on one H100.", "HSE06 relaxations and searches for lower states under strain of the perfect supercell, in the DFT code (190 atoms): 43 s on one H100.", "HSE06 relaxations and searches for lower states under strain of the perfect supercell, in the DFT code, 4 runs (190 atoms): 38 to 74 s each on one H200.", "HSE06 relaxations and searches for lower states under strain, in the DFT code, 3 runs (190 atoms): 154 to 164 s each on one H100.", "DD-r²SCAN relaxation and search for lower states of the perfect supercell, in the DFT code (190 atoms): 36 s on one H200.", "DD-r²SCAN relaxation and search for lower states, in the DFT code, 3 runs (190 atoms): 35 to 49 s each on one H100.", "r²SCAN relaxation and search for lower states of the perfect supercell, in the DFT code (190 atoms): 118 s on 8 vCPUs (AMD EPYC).", "r²SCAN relaxation and search for lower states, in the DFT code, 3 runs (190 atoms): 133 to 280 s each on 8 vCPUs (AMD EPYC 9755)."]}